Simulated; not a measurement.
{"formula": "RaCuTe2O7", "space_group": "Ama2", "property": "effective masses", "method": {"name": "r²SCAN without spin–orbit coupling or phonons, as the bare bands' conductivity masses, averaged over each edge's carriers at 300 K", "program": "The DFT code and BoltzTraP2 26.3.1"}, "notes": ["A carrier's mass is the harmonic mean over directions.", "The distance to the next band is the least at one k-point, among the states within 0.1 eV of the edge.", "The moments are held in their order, which a real crystal may have lost at 300 K. Another order, even of nearly the same energy, can halve or double a heavy mass.", "Values are capped at 50 mₑ. A heavier mass is only rough, and the interpolation's noise can make it far too light.", "The remaining notes are on the crystal's structure and ground state.", "Nearly all the compounds of Ra from which the hull is built are copies of like elements' compounds, so a missing competing phase is likelier than usual.", "r²SCAN can choose the wrong magnetic order, or give one to a crystal that really has none."], "caution": "Some of these results are doubtful; see the notes after them.", "structure": {"cell": {"a": 5.512, "b": 15.976, "c": 7.259}, "sites": [["Ra", "4b", 0.25, 0.21, 0], ["Cu", "4b", 0.25, 0.1275, 0.4905], ["Te", "4b", 0.25, 0.4245, 0.7414], ["Te", "4b", 0.25, 0.4305, 0.2443], ["O", "4a", 0, 0, 0.1349], ["O", "4b", 0.25, 0.3703, 0.4997], ["O", "4b", 0.25, 0.4817, 0.9741], ["O", "8c", 0.003, 0.3475, 0.8123], ["O", "8c", 0.0068, 0.1413, 0.6871]], "relaxed_in": "r²SCAN", "starting_structure": "a guess, made by putting other elements into another crystal's structure, with its cell estimated from like compounds, by learned potentials and a fit to DFT's volumes"}, "values": {"electron_mass_mₑ": 2.3, "electron_masses_by_direction_mₑ": {"along a": 1.2, "along c": 1.9, "along b": "over 50"}, "electron_density_of_states_mass_mₑ": 4.0, "effective_density_of_conduction_states_at_300_K_per_cm3": 2e+20, "distance_to_the_next_conduction_band_of_its_spin_eV": 0.01, "hole_mass_mₑ": 6.9, "hole_masses_by_direction_mₑ": {"along c": 2.5, "along a": 25, "along b": "over 50"}, "hole_density_of_states_mass_mₑ": 8.5, "effective_density_of_valence_states_at_300_K_per_cm3": 6.3e+20, "distance_to_the_next_valence_band_of_its_spin_eV": 0.01}, "ground_state": {"method": "r²SCAN", "program": "dft", "energy_above_hull_meV_per_atom": 0, "magnetic_order": "antiferromagnetic"}, "notes_on_the_results": {"notes": ["Electrons: 1.25 mₑ along a, 1.93 along c and 220 along b, with a harmonic mean of 2.27. Their density-of-states mass, with all bands and valleys, is 4.04 mₑ. At the edge's own wavevector, the next band of its spin lies 0.06 eV higher. Among the states within 0.1 eV of the edge, that vertical distance falls to about 0.01 eV.", "Holes: 2.55 mₑ along c, 24.9 along a and 420 along b, with a harmonic mean of 6.90. Their density-of-states mass, with all bands and valleys, is 8.54 mₑ. At the edge's own wavevector, the next band of its spin lies 0.04 eV lower. Among the states within 0.1 eV of the edge, that vertical distance falls to about 0.01 eV.", "The gap of these bands, 1.68 eV, is well under HSE06's, 3.63, but HSE06 can overstate the gaps of such compounds, so either may be the nearer.", "The magnetic cell is twice as large as the crystal's primitive cell. That folds the bands, so the next band can be the same one, brought from another wavevector.", "The remaining notes are on the crystal's structure and ground state.", "Without a U, the gap in r²SCAN of a compound with moments on an open d shell can be several times too narrow."], "on_the_method": {"known_error": "We have no test on magnets or on bands as narrow as its holes', whose masses depend strongly on the functional, and whose real carriers often hop as small polarons."}}, "run_times": {"this_property": ["r²SCAN single point with band energies, 8 runs (44 atoms, 60 k-points, spin-polarised): from 2.1 min (bands at 1 k-point) to 23 min (bands at 160 k-points) on 16 vCPUs, summing to 86 min.", "BoltzTraP2, band interpolation and Boltzmann transport (44 atoms, 12 bands, 361 irreducible k-points): 4 s on 4 vCPUs (Intel Xeon).", "Together these used 23 vCPU-hours."]}}